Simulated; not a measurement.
{"formula": "BaPd4Al8", "space_group": "I4/mmm", "property": "Bader charges", "method": {"name": "r²SCAN, with Bader's analysis of the density", "program": "our DFT code", "known_error": "In our tests on over 100 crystals, our DFT code's and VASP's mean charges of an element differed by 0.01 e in the median, and by about 0.3 e at most, in perchlorates, where our DFT code's match a calculation with all the electrons."}, "notes": ["Sites are numbered by element in the order of the structure's list, and are given only where an element's atoms differ by 0.05 e or more.", "A Bader charge is not an oxidation state: in a salt it's usually smaller, and in an alloy it also counts how the atoms share the space.", "Our own script averages the atoms' charges, and gives any maximum of the density on a bond between two like atoms of a non-metal or metalloid to those atoms.", "Electrons between the atoms, as in an electride, count as an atom's unless the density has a maximum there."], "values": {"mean_charges_e": {"Ba": 1.04, "Pd": -1.94, "Al": 0.84}, "charges_of_unlike_sites_e": {"Al1": 0.63, "Al2": 1.05}, "mean_basin_volumes_Å3": {"Ba": 22.7, "Pd": 24.1, "Al": 12.7}}, "structure": {"cell": {"a": 9.026, "c": 5.421}, "sites": [["Ba", "2a", 0, 0, 0], ["Pd", "8f", 0.25, 0.25, 0.25], ["Al", "8i", 0.3526, 0, 0], ["Al", "8j", 0.2693, 0.5, 0]], "relaxed_in": "r²SCAN", "starting_structure": "a guess, made by putting other elements into a known structure and scaling its cell"}, "ground_state": {"method": "r²SCAN", "program": "our DFT code", "energy_above_hull_meV_per_atom": 87, "magnetic_order": "none"}, "run_times": {"this_property": ["Our DFT code, r²SCAN single point with Bader charges (13 atoms, 384 k-points): 41 s on 4 vCPUs (AMD EPYC)."]}}